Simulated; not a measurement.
{"formula": "Gd2(CN2)3", "space_group": "R-3c", "property": "band gap", "method": {"name": "HSE06, without phonons or spin–orbit coupling", "program": "dft", "known_error": "In our tests on crystals other than halides to which it gave 4 to 6 eV, HSE06 missed 14 measured band gaps by 0.4 eV on average, nearly always too narrow, and 28 edges of absorption by as much, either way."}, "notes": ["HSE06's band edges were sought on its k-mesh, at points where the ground state's bands lie at or near their edges, and where its own levels pointed to a narrower gap. So a place that symmetry doesn't fix is usually taken from those bands, and is only rough.", "HSE06 with spin–orbit coupling isn't set up here for magnets.", "Coordinates of k are in the reciprocal axes of the conventional cell.", "The remaining notes are on the crystal's structure and ground state.", "r²SCAN can choose the wrong magnetic order, or give one to a crystal that really has none."], "structure": {"cell": {"a": 6.569, "c": 29.904}, "sites": [["Gd", "12c", 0, 0, 0.1629], ["C", "18e", 0.2895, 0, 0.25], ["N", "36f", 0.0084, 0.4178, 0.9549]], "relaxed_in": "r²SCAN", "starting_structure": "a guess, made by putting other elements into another crystal's structure, and relaxing or resizing it with learned potentials"}, "values": {"band_gap_eV": 5.24, "gap_type": "indirect", "valence_top_at": "near k = (0.13, 0.44, 1)", "conduction_bottom_at": "near k = (0.25, 0, 1)", "least_direct_gap_eV": 5.3, "least_direct_gap_at": "near k = (0.25, 0.25, 0)", "band_gap_with_spin_orbit_eV": null}, "ground_state": {"method": "r²SCAN", "program": "dft", "energy_above_hull_meV_per_atom": 22, "band_gap_eV": 3.9, "magnetic_order": "antiferromagnetic"}, "notes_on_the_results": {"notes": ["The remaining notes are on the crystal's structure and ground state.", "The crystal lies 22 meV per atom above another structure of this formula, one built by analogy with a form of Sm₂C₃N₆, in space group C2/m."]}, "run_times": {"this_property": ["HSE06 single point with band energies (22 atoms, 16 k-points, bands at 6 k-points, spin-polarised): 1.8 min on 16 vCPUs (Intel Xeon)."]}}